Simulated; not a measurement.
{"formula": "Sr3ZnGa3", "space_group": "C2/m", "property": "plasma frequency and Fermi velocity", "method": {"name": "r²SCAN", "program": "The DFT code and BoltzTraP2 26.3.1", "known_error": "In our tests on 28 metals, its plasma frequencies missed the measured ones by 13% in the median and were mostly too high, most of all in the magnets Fe and FeSn, at 1.7 and 2.6 times the measured."}, "notes": ["BoltzTraP2 interpolated the bands from 9182 irreducible k-points. The sums over the Fermi surface are at 300 K, without spin–orbit coupling. The plasma frequency is Drude's, unscreened. All electrons are taken to have one mean free path λ, which isn't calculated. Correlations that make electrons heavier are left out."], "caution": "The crystal's structure or ground state is in some doubt; see the notes after the results.", "values": {"plasma_frequency_eV": 2.61, "rms_fermi_velocity_1e5_m_per_s": 3.3, "resistivity_times_mean_free_path_1e-16_ohm_m2": 25.7, "lowest_plasma_frequency_eV": 1.95, "highest_plasma_frequency_eV": 3.4, "resistivity_times_mean_free_path_along_best_axis_1e-16_ohm_m2": 15.8, "resistivity_times_mean_free_path_along_worst_axis_1e-16_ohm_m2": 43.5}, "structure": {"cell": {"a": 11.264, "b": 4.737, "c": 15.689, "beta": 112.02}, "sites": [["Sr", "4i", 0.0537, 0, 0.3879], ["Sr", "4i", 0.1051, 0, 0.9228], ["Sr", "4i", 0.26, 0, 0.2322], ["Zn", "4i", 0.2445, 0, 0.6067], ["Ga", "4i", 0.3736, 0, 0.4586], ["Ga", "4i", 0.4035, 0, 0.9214], ["Ga", "4i", 0.4421, 0, 0.769]], "relaxed_in": "r²SCAN", "starting_structure": "a guess, made by putting other elements into a known structure and scaling its cell"}, "ground_state": {"method": "r²SCAN", "program": "dft", "energy_above_hull_meV_per_atom": 33, "magnetic_order": "none"}, "notes_on_the_results": {"notes": ["The plasma frequency is 3.40 eV along b, 2.26 at 10° from the normal to the ab plane and 1.95 at 10° from a, with a root mean square of 2.61. On their own k-mesh, these sums have 0.67 states per eV and atom at the Fermi level.", "The resistivity times λ is 15.8 × 10⁻¹⁶ Ω m² along b, 33.0 at 5° from the normal to the ab plane and 43.5 at 5° from a, with a harmonic mean of 25.7.", "The remaining notes are on the crystal's structure and ground state.", "The crystal's relaxation moved far from the starting structure."]}, "run_times": {"this_property": ["r²SCAN single point with band energies, 16 runs (14 atoms, 144 k-points): from 18 s (bands at 64 k-points) to 2.4 min (bands at 1,441 k-points) on 16 vCPUs, summing to 20 min.", "BoltzTraP2, band interpolation and Boltzmann transport, 5 runs (14 atoms, 8 bands): from 3 s (64 irreducible k-points) to 54 s (2,881 irreducible k-points) on 4 vCPUs (AMD EPYC), summing to 72 s.", "BoltzTraP2, band interpolation and Boltzmann transport (14 atoms, 8 bands, 9,182 irreducible k-points): 3.3 min on 32 vCPUs (Intel Xeon).", "Together these used 7.3 vCPU-hours."]}}